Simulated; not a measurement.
{"title": "The binding of Al–C pairs in NiSi", "host": {"structure": "MnP type", "space_group": "Pnma (62)", "sites_in_the_supercell": 96, "its_shortest_side_Å": 11.1}, "method": "Plane-wave PAW DFT in VASP 6.6.1, at 0 K and with no zero-point energy, in one periodic supercell of the ideal crystal. The learned potential PET-MAD proposed starts, and r²SCAN relaxed them. PBEsol and RPBE are single points on those structures, scaled to each one's own volume, and might themselves prefer others. All three share r²SCAN's corrections for a denser k-mesh and for elastic images. Relaxations were at a fixed lattice, at 420 eV on a 3×3×3 Γ-centred mesh. The pairs' began shaken, and any symmetry that they nearly ended with was then made exact. The guests' values are from final single points at 500 eV, on a 4×4×4 shifted mesh, with Gaussian smearing of 0.2 eV extrapolated to none. The denser mesh is 6×6×6 shifted, with r²SCAN's density held, so VASP warns of its stress and forces, which aren't used. The ratios of the host's axes are r²SCAN's in our DFT code, another code. The potential relaxed 29 placings of the pair, and r²SCAN 5 of those: the nearest few, and the potential's lowest. So a lower form, or a bound one further apart, can have been missed. Of the forms that the potential's lowest led to, 1 lay over 0.12 eV above r²SCAN's lowest at the relaxations' settings, and went no further. Sites are compared without the correction for images, in the limit where the host is rich in Si, and another composition can favour another site. No run with a guest had spin.", "definitions": "A binding energy is the total energy of the two lone guests' cells, less that of the pair's cell and the perfect one, so it's positive where they attract. It's corrected for each cell's elastic energy with its periodic images, by point dipoles in an anisotropic continuum, from r²SCAN's stresses and stiffness in all three methods. Each guest is on the site that r²SCAN found lowest for it alone, of those listed as tried, and may shift in a pair. Only the lowest place of each sort is given, and another, such as a second kind of void, can lie within 0.03 eV. The host lacks only the atoms that the guests replace. No further vacancy, antisite or third guest takes part, and nothing precipitates, though any of those may lie far lower. Spins are collinear, with no spin–orbit coupling. A relaxation volume is that by which the free crystal would swell, and a moment is that in the atom's own sphere. A guest's neighbours are the host's atoms up to 0.35 Å beyond its nearest. A lone guest's offset of under 0.1 Å from its site may only be left from a shaken start.", "lab_check": "Pairs in compounds haven't been checked against measurements.", "known_errors": "The cell's size is probably the largest error. Going from 108 to 256 atoms moved r²SCAN's binding energy of the closest pair by 0.004 eV (2%) for Al–Al in Cu and 0.005 (10%) for Cu–Cu in Al, but by 0.08 (48%) for Ti–O in Al, whose greatest fell by 0.06 (60%). So one of under about 0.1 eV may be the cell's, even where the methods agree. Relaxing at the coarser settings can leave 0.02 eV, which is 20% of a weak binding of 0.1 eV. In five cases, denser meshes moved r²SCAN's by up to 0.024 eV (at most 14% of a case's largest), and the other two methods', with the shared correction, by up to 0.04 (at most 42%). In two, a higher cutoff with harder datasets moved them by up to 0.008 eV (5%). Those tests moved a lone guest's relaxation volume by up to 1.3 Å³ (20%). A harder search with the same potential, from another seed, found no lower pair in 6 of 6 cases. All these tests were in Al or Cu, but for one of the self-consistent mesh in Mo. Halving the smearing moves a binding energy by 0.005 eV on average (5% of a weak one), and by up to 0.025. No second code has repeated these values.", "host's_volume_per_atom_Å³": {"r²SCAN": 11.9, "PBEsol": 11.84, "RPBE": 12.47}, "lone_guests_in_r²SCAN": {"Al": {"site": "in place of Si", "other_sites_tried_eV_above_it": {"in place of Ni": 1.66, "started between the sites, but a host atom then left its own site": 3.18}, "neighbours_Å": "3 Ni at 2.37, 2 Ni at 2.43, 1 Ni at 2.47, 2 Si at 2.68", "off_its_site_Å": 0.1, "Bader_charge": 1.91, "relaxation_volume_Å³": 1.5, "principal_elastic_dipoles_eV": [1.3, 1.5, 2.1]}, "C": {"site": "off-centre in a vacancy of Ni", "other_sites_tried_eV_above_it": {"in place of Si": 0.79, "between the sites": 0.66}, "neighbours_Å": "3 Si at 1.89, 1 Ni at 2.00, 1 Si at 2.09", "off_its_site_Å": 0.91, "Bader_charge": -2.54, "relaxation_volume_Å³": 1.5, "principal_elastic_dipoles_eV": [-6.4, -0.8, 10.6]}}, "pairs": [{"distance_Å": 2.02, "binding_energy_eV": {"r²SCAN": 0.242, "PBEsol": 0.239, "RPBE": 0.224}, "of_which_the_corrections_eV": {"for_images": 0.003, "to_the_densest_mesh": -0.002}, "r²SCAN": {"their_sites'_distance_Å": 2.26, "shared_neighbours": 1, "change_in_relaxation_volume_Å³": -0.1, "host's_largest_move_Å": 0.22, "Al": {"neighbours_Å": "2 Ni at 2.38, 1 Ni at 2.55, 2 Ni at 2.60", "off_its_site_Å": 0.52, "Bader_charge": 1.94}, "C": {"neighbours_Å": "2 Si at 1.88, 1 Si at 2.00, 1 Ni at 2.03", "off_its_site_Å": 0.91, "Bader_charge": -2.56}}}, {"distance_Å": 2.17, "binding_energy_eV": {"r²SCAN": 0.29, "PBEsol": 0.259, "RPBE": 0.257}, "of_which_the_corrections_eV": {"for_images": 0.007, "to_the_densest_mesh": -0.004}, "r²SCAN": {"their_sites'_distance_Å": 2.36, "shared_neighbours": 2, "host's_largest_move_Å": 0.59, "Al": {"neighbours_Å": "1 Ni at 2.33, 2 Ni at 2.43, 2 Ni at 2.48, 2 Si at 2.60", "off_its_site_Å": 0.18, "Bader_charge": 1.92}, "C": {"neighbours_Å": "1 Si at 1.88, 2 Si at 1.89, 1 Ni at 1.98", "off_its_site_Å": 0.94, "Bader_charge": -2.56}}}, {"distance_Å": 4.11, "binding_energy_eV": {"r²SCAN": 0.08, "PBEsol": 0.08, "RPBE": 0.077}, "of_which_the_corrections_eV": {"for_images": -0.004, "to_the_densest_mesh": -0.001}, "r²SCAN": {"their_sites'_distance_Å": 4.09, "shared_neighbours": 1, "change_in_relaxation_volume_Å³": -0.2, "host's_largest_move_Å": 0.63, "Al": {"neighbours_Å": "3 Ni at 2.38, 2 Ni at 2.43, 1 Ni at 2.47, 2 Si at 2.68", "off_its_site_Å": 0.11, "Bader_charge": 1.92}, "C": {"neighbours_Å": "2 Si at 1.89, 1 Si at 1.90, 1 Ni at 2.00, 1 Si at 2.08", "off_its_site_Å": 0.91, "Bader_charge": -2.54}}}, {"distance_Å": 4.13, "binding_energy_eV": {"r²SCAN": 0.094, "PBEsol": 0.08, "RPBE": 0.09}, "of_which_the_corrections_eV": {"for_images": 0.006, "to_the_densest_mesh": -0.003}, "r²SCAN": {"their_sites'_distance_Å": 3.48, "shared_neighbours": 1, "change_in_relaxation_volume_Å³": 0.4, "host's_largest_move_Å": 0.67, "Al": {"neighbours_Å": "3 Ni at 2.38, 2 Ni at 2.44, 1 Ni at 2.48, 2 Si at 2.68, 1 Si at 2.72", "off_its_site_Å": 0.11, "Bader_charge": 1.96}, "C": {"neighbours_Å": "3 Si at 1.89, 1 Ni at 2.00, 1 Si at 2.09", "off_its_site_Å": 0.91, "Bader_charge": -2.54}}}], "greatest_binding_energy_of_these_eV": {"r²SCAN": 0.29, "PBEsol": 0.259, "RPBE": 0.257}, "the_methods'_agreement": {"the_closest_form": "attracts in r²SCAN, PBEsol and RPBE", "each_method's_lowest_form": "attracts in r²SCAN, PBEsol and RPBE", "methods_that_prefer_another_form_than_r²SCAN's_by_over_0.02_eV": "none"}, "pairing_constant": {"about": "The number of pairs over the product of the lone guests' numbers, all three counted per host atom, in a dilute solution at equilibrium. It's summed over the listed forms that bind, each by its number of orientations, and has no vibrational or magnetic entropy, so it's good only to an order of magnitude at best. It's less sure where a lone guest rattles on its site, as F does in Cu, whose 24 orientations could as well count as one. The guests may not move fast enough to reach it.", "log10_at_100_°C": {"r²SCAN": 4.3, "PBEsol": 4.0, "RPBE": 3.9}, "log10_at_400_°C": {"r²SCAN": 2.7, "PBEsol": 2.5, "RPBE": 2.5}}, "atoms_near_r²SCAN's_lowest_pair_Å": "Al 0.00 0.00 0.00; C -1.57 0.00 -1.50; Si -1.93 0.00 -3.35; Si -1.83 1.70 -0.73; Si -1.83 -1.70 -0.73; Ni -3.54 0.00 -1.27; Ni 1.84 0.00 -1.43; Ni -0.93 1.73 1.43; Ni -0.93 -1.73 1.43; Ni 1.68 1.68 0.73; Ni 1.68 -1.68 0.73; Si 0.80 1.67 -2.63; Si 0.80 -1.67 -2.63; Si -2.47 0.00 2.00; Si 2.60 0.00 2.00; Si 0.07 -3.32 0.14; Si 0.07 3.32 0.14; Ni -0.83 1.81 -4.21; Ni -0.83 -1.81 -4.21; Si -4.33 1.65 -2.61; Si -4.33 -1.65 -2.61", "doubts": ["Some of these results are doubtful; see the notes after them."], "notes_on_the_results": {"doubts": ["Alone, C is in effect an interstitial bound to a vacancy, so part of a binding may be to the vacancy.", "r²SCAN's binding energy is still +0.09 eV in the farthest form, so further shells, and the guests' periodic images, may matter too."]}, "run_times": ["a reference's energy against its size, by r²SCAN in VASP, 3 runs (4 to 8 atoms): 200 to 847 s each on 32 vCPUs (AMD EPYC).", "a reference's energy against its size, by PBEsol in VASP (8 atoms): 581 s on 32 vCPUs (AMD EPYC).", "a reference's energy against its size, by RPBE in VASP (8 atoms): 678 s on 32 vCPUs (AMD EPYC).", "a relaxation by r²SCAN at the quick settings, in VASP, 20 runs (96 to 97 atoms): 2,312 to 14,812 s each on 32 vCPUs (AMD EPYC, Intel Xeon).", "the strained host, for its stiffness, by r²SCAN in VASP, 6 runs (8 atoms): 1,081 to 1,292 s each on 32 vCPUs (AMD EPYC).", "tests of the perfect cell for a distortion and a moment, by r²SCAN in VASP (96 atoms): 10,578 s on 32 vCPUs (AMD EPYC).", "a single point by r²SCAN at the final settings, and on a denser mesh with its density held, in VASP, 11 runs (96 to 97 atoms): 3,361 to 16,811 s each on 32 vCPUs (AMD EPYC, Intel Xeon).", "a search with the learned potential PET-MAD, 11 runs: 27 to 156 s each on 8 vCPUs (AMD EPYC, Intel Xeon).", "a single point by PBEsol at the final settings, in VASP, 7 runs (96 atoms): 637 to 3,209 s each on 32 vCPUs (AMD EPYC, Intel Xeon).", "a single point by RPBE at the final settings, in VASP, 7 runs (96 atoms): 925 to 3,699 s each on 32 vCPUs (AMD EPYC)."]}